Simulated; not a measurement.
{"title": "Diffusion of Cr through Ni₂Si, as an interstitial", "series": ["Cr in silicides, between the sites", "Guests in Ni₂Si, between the sites"], "method": "Plane-wave PAW DFT in our DFT code, in a neutral periodic cell of the ideal crystal, of fixed size, at 0 K, with no zero-point energy or spin–orbit coupling. The learned potential PET-OMat-S 1.0 proposed starting structures, and gives none of the values. r²SCAN relaxed them with quicker settings: a 2×2×2 k-mesh, a smearing of 0.2 eV, coarser grids, larger cores for a host's late metals, and plane waves that fade out around 390 eV. r²SCAN's energies are single points at those structures, on a 7×7×6 mesh (interpolated from a coarser one) with that cutoff at 510 eV and a search for lower electronic and magnetic states, and are extrapolated from a smearing of 0.1 eV to none. PBEsol, RPBE and optB86b-vdW gave single points on the coarse mesh, with spin only where r²SCAN has moments and with those structures stretched to each one's own lattice, and take r²SCAN's correction for the mesh.", "search": "The potential found 33 forms and tried 141 paths between them. r²SCAN then made 41 relaxations, screened the saddles that could matter by single points, and made 21 climbing-image elastic bands, from bent starts. No saddle's vibrations were calculated. The search lets the guest push out a host atom that stays near, but adds no other defect to the ideal crystal. This is diffusion through the perfect lattice, while in a real film grain boundaries are often much faster.", "definitions": "The migration barrier is the highest saddle of the lowest path found on which the guest can travel without end, over the defect's lowest form. The highest saddle over the guest's own element is the solution energy plus the barrier. The guest comes from body-centred cubic Cr, begun antiferromagnetic, whose atoms' moments, in μB, are 2.5 in r²SCAN, 0.0 in PBEsol, 1.4 in RPBE and 0.8 in optB86b-vdW. A relaxation volume is by how much the defect would swell the crystal at a fixed shape (which the bulk modulus also assumes), and directions are on the conventional cell's three axes.", "known_errors": "Interstitials' barriers in compounds haven't been checked against measurements. In tests, a final mesh 1.6 times as dense moved 9 barriers by 0.01 eV on average (0.4% of their size, and 0.03 eV at most), and 21 vacancies' formation energies by 0.03 eV on average (1.4% of their size, and 0.13 eV at most). Cells of twice the size moved 14 barriers by 0.09 eV on average (3.0% of their size, and 0.39 eV at most), and 12 vacancies' formation energies by 0.07 eV on average (2.3% of their size, and 0.29 eV at most). VASP in our DFT code's place moved 7 barriers by 0.01 eV on average (0.3% of their size, and 0.02 eV at most), and 4 vacancies' formation energies by 0.01 eV on average (0.3% of their size, and 0.02 eV at most). The search can miss a lower path or form. Of 53 routes that a test searched again, twice as hard and with other potentials, 4 ended with a saddle or a resting form over 0.1 eV lower, and 2 with one that much higher, by up to 23% of the barrier. ", "host": {"name": "Ni₂Si", "structure": "Co₂Si type", "space_group": "Pnma (62)", "r²SCAN lattice constants, Å": [4.93, 3.698, 7.01], "r²SCAN bulk modulus, GPa": 219, "supercell": "96 sites, at least 10.19 Å from their images", "formation energy, eV per atom": {"r²SCAN": -0.53, "PBEsol": -0.62, "RPBE": -0.51, "optB86b-vdW": -0.54}, "r²SCAN mean Bader charges, e": {"Ni": -0.28, "Si": 0.56}, "r²SCAN chemical potentials, in eV from the pure elements'": {"Ni-rich": {"Ni": 0.0, "Si": -1.58}, "Si-rich": {"Ni": -0.79, "Si": 0.0}}}, "values": {"migration barrier, eV": {"r²SCAN": 1.38, "PBEsol": 1.14, "RPBE": 1.11, "optB86b-vdW": 1.08}, "solution energy, eV": {"r²SCAN": 3.75, "PBEsol": 3.98, "RPBE": 3.41, "optB86b-vdW": 3.7}, "highest saddle over the guest's own element, eV": {"r²SCAN": 5.13, "PBEsol": 5.12, "RPBE": 4.52, "optB86b-vdW": 4.77}, "directions": "That barrier is for travel along [0 1 0] or any equivalent.", "migration barrier in all three dimensions, eV": {"r²SCAN": 1.68, "PBEsol": 1.31, "RPBE": 1.28, "optB86b-vdW": 1.22}, "agreement": "r²SCAN, PBEsol, RPBE and optB86b-vdW put the migration barrier from 1.08 to 1.38 eV, a spread of 22% of r²SCAN's value."}, "rates": {"about": "Each is log₁₀ of a rate in s⁻¹, as ν exp(−E/kT) with that functional's energy. ν is 2.7 THz, the frequency in a sine-shaped well of the limiting hop's r²SCAN height, length and mass. That leaves out the entropy and the number of equivalent hops, which can add two or more decades, and an error of 0.1 eV is 0.75 decades at 400 °C.", "one interstitial's passages over the highest saddle": {"100 °C": {"r²SCAN": -6.2, "PBEsol": -3.0, "RPBE": -2.6, "optB86b-vdW": -2.1}, "400 °C": {"r²SCAN": 2.1, "PBEsol": 3.9, "RPBE": 4.1, "optB86b-vdW": 4.4}, "800 °C": {"r²SCAN": 5.9, "PBEsol": 7.1, "RPBE": 7.2, "optB86b-vdW": 7.4}}}, "the lowest form, in r²SCAN": {"form": "The guest is on a site of Ni, 0.15 Å from its centre. Empty or shared site: Ni (3.3 Å from the guest). An atom of Ni (2.7 Å from the guest) lies off the sites, 2.06 Å from an atom of Si. An atom of Ni (3.9 Å from the guest) lies off the sites, 2.05 Å from an atom of Si.", "guest's nearest atoms' distances, Å": {"Si": [2.46, 2.5, 2.6, 2.61, 2.61], "Ni": [2.59, 2.61, 2.62, 2.63, 2.65, 2.67, 2.7, 2.72, 2.78, 3.15]}, "guest's Bader charge, e": 0.85, "guest's Bader volume, Å³": 9.9, "guest's moment, μB": 2.9, "relaxation volume, Å³": 22.2, "atoms around the guest (x y z from it, Å)": "Si -1.50 1.90 -0.46; Si -1.48 -1.91 -0.63; Ni 2.49 -0.02 0.70; Si 1.26 1.83 1.35; Si 1.24 -1.89 1.30; Ni 1.57 -1.85 -0.98; Si 1.33 0.18 -2.24; Ni 0.67 -0.05 2.53; Ni 1.58 1.91 -0.90; Ni -0.46 -0.80 -2.48; Ni -2.53 -0.04 0.86; Ni -1.03 -1.85 1.68; Ni -1.03 1.79 1.77; Ni -2.28 0.13 -1.59; Ni -0.44 1.75 -2.58; Si -1.55 -0.04 3.03"}, "the highest saddle, in r²SCAN": {"on a hop in which": "the guest moves 2.23 Å, an atom of Ni moves 1.82 Å, an atom of Ni moves 1.72 Å and an atom of Ni moves 1.02 Å", "guest's nearest atoms' distances, Å": {"Ni": [2.13, 2.24, 2.31, 2.72, 2.72, 2.74, 2.75], "Si": [2.19, 2.38, 2.52]}, "guest's Bader charge, e": 0.6, "guest's Bader volume, Å³": 9.7, "guest's moment, μB": 2.29, "relaxation volume, Å³": 21.8, "guest's moment in the other methods, μB": {"PBEsol": 0.96, "RPBE": 1.7, "optB86b-vdW": 1.27}, "atoms around the guest (x y z from it, Å)": "Ni -1.94 -0.76 0.45; Si 2.04 -0.81 -0.02; Ni 0.91 1.56 1.32; Ni 0.09 1.60 -1.66; Si -1.15 -0.50 -2.03; Si -1.53 1.26 1.56; Ni 0.74 -2.37 1.11; Ni 0.07 -2.38 -1.33; Ni 1.45 -0.50 -2.28; Ni -0.38 -0.56 2.67; Ni -2.38 1.28 -0.78; Ni 2.50 1.32 -0.69; Ni 2.13 -0.51 2.23; Ni -0.94 3.08 0.32; Si -1.53 -2.48 1.66; Si 1.32 3.21 -0.14"}, "path": {"about": "Energies here are r²SCAN's with the quicker settings, over form A, which is the lowest with the final ones. These hops can be repeated without end, and each round advances the guest by 3.7 Å along [0 1 0] on average.", "forms": {"A": {"energy, eV": 0.0, "form": "The guest is on a site of Ni, 0.15 Å from its centre. Empty or shared site: Ni (3.3 Å from the guest). An atom of Ni (2.7 Å from the guest) lies off the sites, 2.06 Å from an atom of Si. An atom of Ni (3.9 Å from the guest) lies off the sites, 2.05 Å from an atom of Si."}, "B": {"energy, eV": 0.37, "form": "The guest is on a site of Ni, 0.35 Å from its centre. Empty or shared site: Ni (2.9 Å from the guest). An atom of Ni (2.2 Å from the guest) lies off the sites, 2.05 Å from an atom of Si. An atom of Ni (3.6 Å from the guest) lies off the sites, 2.09 Å from an atom of Si."}, "C": {"energy, eV": 0.63, "form": "The guest is on a site of Ni, 0.51 Å from its centre. Empty or shared site: Ni (3.1 Å from the guest). An atom of Ni (2.2 Å from the guest) lies off the sites, 2.08 Å from an atom of Si. An atom of Ni (3.8 Å from the guest) lies off the sites, 2.15 Å from an atom of Ni."}}, "hops": [{"from": "A", "to": "B", "in which": "an atom of Ni moves 1.18 Å and an atom of Ni moves 0.96 Å", "top, eV": 0.48}, {"from": "B", "to": "C", "in which": "the guest moves 2.23 Å, an atom of Ni moves 1.82 Å, an atom of Ni moves 1.72 Å and an atom of Ni moves 1.02 Å", "top, eV": 1.4}, {"from": "C", "to": "B", "in which": "the guest moves 2.23 Å, an atom of Ni moves 1.82 Å, an atom of Ni moves 1.72 Å and an atom of Ni moves 1.02 Å", "top, eV": 1.4}, {"from": "B", "to": "A", "in which": "an atom of Ni moves 1.18 Å and an atom of Ni moves 0.96 Å", "top, eV": 0.48}]}, "run_times": ["r²SCAN relaxation of the perfect supercell, in our DFT code (96 atoms): 31 s on 16 vCPUs (AMD EPYC).", "r²SCAN single points at the full cutoff, on the fine mesh with a search for lower electronic states, and on the coarse mesh, in our DFT code, 7 runs (96 to 97 atoms): 27 to 51 s each on one H100.", "single points in PBEsol, RPBE, optB86b-vdW, in our DFT code, 2 runs (96 to 97 atoms): 16 to 111 s each on one H100.", "relaxations of a reference crystal or molecule in each functional, in our DFT code, 8 runs (1 to 12 atoms): 6 to 52 s each on 8 vCPUs (AMD EPYC).", "a search for forms and paths with the learned potential PET-OMat-S 1.0, which only proposes structures (97 atoms): 1,291 s on 8 vCPUs (AMD EPYC).", "a stretch of the search for the lowest path, which is many r²SCAN relaxations and elastic bands, in our DFT code (97 atoms): 1,158 s on one H100."]}